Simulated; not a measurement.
{"formula": "Ba7Ta2Nb4O21", "space_group": "R-3m", "property": "band gap", "method": {"name": "HSE06, without phonons or spin–orbit coupling", "program": "dft", "known_error": "In our tests HSE06 and r²SCAN disagreed on which magnets are half-metals, as on Co₂MnSi and Co₂FeSi, and we have no test of one spin's gap against measurement."}, "notes": ["HSE06 exaggerates a metal's splitting of the spins, and can make a half-metal of one that really has no such gap, or no moments.", "The calculation keeps the crystal's symmetry, so it could miss a gap that needs orbitals or charges to order, or atoms to pair.", "Spin–orbit coupling, which is left out, can open a gap in a partly filled 4d or 5d shell.", "An atomic sphere holds only a third to three quarters of a 4d or 5d ion's spin.", "The remaining notes are on the crystal's structure and ground state.", "Without a U, r²SCAN can turn an insulating oxide or halide with moments into a metal.", "r²SCAN can give a metal moments that are too large, or that the real one lacks, and can choose the wrong order."], "caution": "Some of these results are doubtful; see the notes after them.", "values": {"band_gap_eV": 0.0, "gap_of_one_spin_eV": 4.25, "sizes_of_the_largest_moments_within_atomic_spheres_μB": {"Nb": 0.44}}, "structure": {"cell": {"a": 5.805, "c": 49.665}, "sites": [["Ba", "3a", 0, 0, 0], ["Ba", "6c", 0, 0, 0.1498], ["Ba", "6c", 0, 0, 0.2355], ["Ba", "6c", 0, 0, 0.3819], ["Ta", "6c", 0, 0, 0.0722], ["Nb", "6c", 0, 0, 0.31], ["Nb", "6c", 0, 0, 0.4562], ["O", "9e", 0.5, 0, 0], ["O", "18h", 0.1634, 0.8366, 0.4731], ["O", "18h", 0.1644, 0.8356, 0.0931], ["O", "18h", 0.1642, 0.8358, 0.953]], "relaxed_in": "r²SCAN", "starting_structure": "a guess, made by putting other elements into another crystal's structure, and relaxing or resizing it with learned potentials"}, "ground_state": {"method": "r²SCAN", "program": "dft", "energy_above_hull_meV_per_atom": 5, "band_gap_eV": 0.0, "band_gap_with_spin_orbit_eV": 0.0, "magnetic_order": "ferromagnetic", "kind_of_order_is_decided_in_this_method": false}, "notes_on_the_results": {"notes": ["It is a half-metal in HSE06: the minority spin has a gap of 4.25 eV, with the Fermi level about 4.0 eV above the gap's lower edge.", "HSE06's state is the lower of two that were found with the d or f orbitals filled differently, by 2 meV per atom.", "In r²SCAN it isn't a half-metal.", "HSE06's run for the gap ends with other moments than the ground state's: the net moment per formula unit goes from 0.72 to 2.00 μB.", "The remaining notes are on the crystal's structure and ground state.", "The magnetic order is undecided, since the lowest states are too close to rank with confidence.", "The ground state's Fermi level lies about 0.6 eV above a gap of about 2.6 eV, with 2 electrons between them for every 34 atoms."]}, "run_times": {"this_property": ["HSE06 single point with band energies, 2 runs (34 atoms, 49 k-points, bands at 5 k-points, spin-polarised): 2.2 to 4.5 min each on 32 vCPUs (AMD EPYC).", "PBEsol+U single point, 3 runs (34 atoms, 16 k-points, spin-polarised): 34 s to 3.2 min each on 4 vCPUs (AMD EPYC), summing to 5.8 min.", "PBEsol+U single point (34 atoms, 16 k-points, spin-polarised): 2.3 min on 16 vCPUs (AMD EPYC).", "PBEsol+U search for the lowest filling of the orbitals (34 atoms, 16 k-points, spin-polarised, light settings): 4.5 min on 16 vCPUs (AMD EPYC).", "PBEsol+U single point (34 atoms, 16 k-points, spin-polarised): 42 s on 4 vCPUs (AMD EPYC).", "Together these used 5.8 vCPU-hours."]}}